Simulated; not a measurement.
{"formula": "LuTeCl", "space_group": "Pmmn", "property": "Bader charges", "method": {"name": "r²SCAN+rVV10, with Bader's analysis of the density", "program": "our DFT code", "known_error": "In our tests on over 100 crystals, our DFT code's and VASP's mean charges of an element differed by 0.01 e in the median, and by about 0.3 e at most, in perchlorates, where our DFT code's match a calculation with all the electrons."}, "notes": ["A Bader charge is not an oxidation state: in a salt it's usually smaller, and in an alloy it also counts how the atoms share the space.", "Our own script averages the atoms' charges, and gives any maximum of the density on a bond between two like atoms of a non-metal or metalloid to those atoms.", "The values leave out spin–orbit coupling.", "The remaining notes are on the crystal's structure and ground state.", "The gap in r²SCAN+rVV10 is typically 20 to 30% too narrow, by our tests."], "structure": {"origin_choice": 2, "cell": {"a": 4.04, "b": 5.956, "c": 7.769}, "sites": [["Lu", "2a", 0.25, 0.25, 0.1518], ["Te", "2b", 0.25, 0.75, 0.1373], ["Cl", "2b", 0.25, 0.75, 0.6363]], "relaxed_in": "r²SCAN+rVV10", "starting_structure": "a guess, made by putting other elements into a structure that a learned potential had relaxed, and scaling its cell"}, "values": {"mean_charges_e": {"Lu": 1.93, "Te": -1.18, "Cl": -0.74}, "mean_basin_volumes_Å3": {"Lu": 14.9, "Te": 43.3, "Cl": 34.4}}, "ground_state": {"method": "r²SCAN+rVV10", "program": "our DFT code", "energy_above_hull_meV_per_atom": 40, "magnetic_order": "none"}, "run_times": {"this_property": ["Our DFT code, r²SCAN+rVV10 single point with Bader charges (6 atoms, 210 k-points): 11 s on 4 vCPUs (AMD EPYC)."]}}